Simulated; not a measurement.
{"reaction": "Ru(acac)2(CO)2 + SiH2Cl2 → Ru(SiHCl2)(acac)(CO)2 + Hacac", "what": "Silylation in the gas: the SiHCl2 of SiH2Cl2 takes the place of acac on Ru, and that leaves with its H.", "abbreviations": {"Hacac": "acetylacetone (enol), C5H8O2", "acac": "acetylacetonate, C5H7O2"}, "about": "One reaction of two uncharged molecules in the gas. The first is a precursor for atomic layer or chemical vapour deposition, a fragment of one or the product of its earlier exchanges, and the other a co-reactant, etchant, by-product or radical that it may meet. Such reactions run where doses overlap, and are only analogues of those on a surface. The reaction was listed by rule, so the same pair may react faster in another way, and its molecules may never have been made. Each is taken as a monomer, though some, such as BH3 and many of Al's, dimerise. Formulas show which atoms are joined, and no multiple bonds.", "method": {"program": "PySCF 2.15.1, in Gaussian basis sets with density fitting. Elements beyond Kr have scalar-relativistic core potentials, and lighter ones no relativity.", "search": "The learned potential OrbMol-v2 searched each molecule's shapes, conformers and spins. It sought the path from random guesses with the bonds half made, and by drawing the free molecules together, and followed each saddle down on both sides. Isomers of one complex are taken to interconvert freely.", "structures": "The lowest few forms of each molecule and the lowest path's saddles were relaxed in ωB97X-D3(BJ), in def2-TZVP with def2-SVP on C and H. So were that path's intermediates, and the reactants' complex and the deepest one where the potential binds them by over 34 kJ/mol, in one whole spin. That functional also gave the harmonic vibrations (by finite differences), the dipoles, the Mayer bond orders and the Hirshfeld charges, whose free atoms are spherical, spin-restricted Hartree–Fock ones.", "energies": "Single points on those structures in def2-TZVPD, with no counterpoise correction. ωB97M-V is the main method, and each molecule has the spin that is lowest in it. Open shells are unrestricted, and so is a singlet saddle, pair's complex or molecule with a partly filled d shell, where ωB97X-D3(BJ) finds that lower. Those states were tested for stability only in that functional, from which the others start. The d⁰ molecules of Cr, Ru and Os were tested too, unless a doubt says otherwise, but are taken as open shells only where all four functionals prefer that by 8 kJ/mol or more, since exact exchange favours it. Other singlet molecules are restricted and untested. r²SCAN has no exact exchange, and usually puts barriers too low. Spin–orbit coupling is left out, but for the levels of free O, OH and halogen atoms, which are from separate first-order PBE0 runs in our DFT code.", "thermal_terms": "Ideal gases at 1 bar, of rigid rotors with unscaled harmonic vibrations, each in one conformer. The entropy of modes under about 100 cm⁻¹ is damped by Grimme's formula. All the methods share these terms.", "rates": "Transition-state theory from the free reactants over each saddle, with Eckart's tunnelling. That is in series with their meeting, as hard spheres 5 Å across, and with the products' parting, by detailed balance with such a meeting (or for a single product, with its falling apart at kT/h). They're forward rates, in the limit of high pressure, with any complex in a steady state. An error of 10 kJ/mol changes one eightfold at 300 °C. The shared entropies' error can be tenfold too, and isn't in the spread."}, "known_errors": ["Against measurements on small molecules, ωB97M-V missed three of our five marks. Its reaction enthalpies are off by 7 kJ/mol on average (8%) in 27 cases with no transition metal, which passed, and by 20 (24%) in 14 with one, which missed. Its 16 rates of abstraction are off threefold on average, which passed. Its 12 other rates are off twentyfold, and their changes between like cases by 106%, which missed. The worst are its only two of transition metals: Ti(NMe2)4 with NH3 is ten million times too slow, for no known reason, and Fe(CO)4 with H2, which changes spin, 20,000 times too fast. Its 20 activation energies are off by 7 kJ/mol (42%), which missed. In that order CCSD(T), which lacks that Ti case, is off by 6%, 16%, elevenfold, eightfold and 21%. Four more cases have no calculated rate. Nearly all the rates are of silanes and germanes, and none is of Mo, W, Ru, Rh or Ir, nor of an exchange between centres, a silylation, an addition to an oxo or a transfer of O.", "In 47 random cases with a rate, most of them small, a separate search from other random starts gave one over ten times higher in 1 (2%), by 300,000 times, and over ten times lower in 2.", "DFT refines only the potential's lowest saddle for a stage, unless that fails. "], "molecules": {"Ru(acac)2(CO)2": {"spin": "singlet", "reacting_bonds": ["Ru–O 2.05 Å, order 0.52; summed over that group's 2 donor atoms, 0.96"], "charges_e": ["Ru +0.45"], "dipole_D": 2.99, "symmetry_number": 2}, "SiH2Cl2": {"spin": "singlet", "reacting_bonds": ["H–Si 1.47 Å, order 0.94"], "dipole_D": 1.23, "symmetry_number": 2}, "Ru(SiHCl2)(acac)(CO)2": {"spin": "singlet", "reacting_bonds": ["Ru–Si 2.26 Å, order 1.11"], "charges_e": ["Ru +0.32"], "dipole_D": 3.7, "symmetry_number": 1}, "Hacac": {"spin": "singlet", "reacting_bonds": ["H–O 1.01 Å, order 0.86"], "dipole_D": 3.23, "symmetry_number": 1}}, "reaction_enthalpy_at_298_K_kJ_mol": {"ωB97M-V": -5.9, "PW6B95-D3(BJ)": -20.9, "PBE0-D3(BJ)": -34.3, "r²SCAN-D4": -10.1, "range": "28.4 kJ/mol, 160% of their mean size", "signs": "agree"}, "of_which_zero_point_kJ_mol": 5.7, "reaction_entropy_at_298_K_J_mol_K": 23.6, "ωB97M-V_reaction_free_energy_at_1_bar_kJ_mol": {"100 °C": -14.9, "200 °C": -17.5, "300 °C": -20.0, "400 °C": -22.6}, "paths": [{"whole_spin": "singlet", "tries": 200, "path": "The lowest found. A lower one may exist.", "stages": [{"saddle_between": "the reactants' complex and the products' complex, by descents on the potential, whose saddle is like this one", "imaginary_mode_cm-1": "688i", "enthalpy_over_the_free_reactants_at_298_K_kJ_mol": {"ωB97M-V": 83.3, "PW6B95-D3(BJ)": 82.9, "PBE0-D3(BJ)": 66.6, "r²SCAN-D4": 72.6, "range": "16.7 kJ/mol, 22% of their mean size", "signs": "agree"}, "of_which_zero_point_kJ_mol": -5.0, "entropy_at_298_K_J_mol_K": -180.2, "parting": ["Ru–O 2.06 Å, order 0.46; summed over that group's 2 donor atoms, 0.49", "H–Si 1.81 Å, order 0.28"], "forming": ["Ru–Si 2.42 Å, order 0.76", "H–O 1.50 Å, order 0.24"], "other_bonds_between_the_two": ["Ru–H 1.71 Å, order 0.38"], "charge_on_the_first_reactants_atoms_e": 0.09, "structure_Å": "Ru 0.00 0.00 0.00; C 1.16 1.60 3.77; H 1.00 2.44 4.47; H 2.23 1.33 3.78; H 0.60 0.72 4.12; C 0.75 1.92 2.35; O 0.98 0.96 1.53; C 0.23 3.19 2.08; H 0.13 3.87 2.92; C -0.09 3.72 0.80; C -0.51 5.17 0.71; H 0.00 5.65 -0.14; H -0.32 5.73 1.63; H -1.59 5.19 0.49; O -0.05 3.08 -0.29; C 2.55 -3.02 1.84; H 2.45 -3.64 2.74; H 2.72 -3.66 0.97; H 3.43 -2.37 1.94; C 1.34 -2.15 1.59; O 1.38 -1.49 0.51; C 0.29 -2.15 2.54; H 0.42 -2.79 3.41; C -0.91 -1.45 2.44; C -1.97 -1.62 3.51; H -2.19 -0.63 3.94; H -2.89 -1.99 3.04; H -1.65 -2.30 4.30; O -1.25 -0.65 1.50; C 1.18 0.72 -1.32; O 1.89 1.15 -2.08; C -0.73 -1.16 -1.29; O -1.13 -1.89 -2.06; Cl -2.32 1.85 -2.34; Si -2.14 1.01 -0.47; H -0.46 1.64 -0.22; H -3.06 -0.14 -0.48; Cl -2.97 2.28 0.91"}], "lowest_complexes_found": [{"what": "the products' complex", "enthalpy_over_the_free_reactants_at_298_K_kJ_mol": {"ωB97M-V": -75.0, "PW6B95-D3(BJ)": -73.6, "PBE0-D3(BJ)": -86.6, "r²SCAN-D4": -74.8, "range": "13.0 kJ/mol, 17% of their mean size", "signs": "agree"}, "entropy_at_298_K_J_mol_K": -163.7, "parting": ["Ru–O 2.31 Å, order 0.17", "H–Si 5.30 Å, order 0.00"], "forming": ["Ru–Si 2.29 Å, order 1.03", "H–O 1.00 Å, order 0.87"], "charge_on_the_first_reactants_atoms_e": 0.06}]}], "rates": {"°C": [100, 200, 300, 400], "log10_rate_constant_cm3_per_molecule_and_s": {"ωB97M-V": [-27.4, -24.9, -23.2, -22.0], "PW6B95-D3(BJ)": [-27.4, -24.9, -23.2, -22.0], "PBE0-D3(BJ)": [-25.1, -23.1, -21.7, -20.7], "r²SCAN-D4": [-25.9, -23.7, -22.2, -21.2], "range": [2.3, 1.8, 1.5, 1.3]}, "ωB97M-V_log10_chance_per_collision": [-17.8, -15.3, -13.7, -12.5], "ωB97M-V_limited_at_300_°C_by": "a saddle", "ωB97M-V_tunnelling_factor_at_the_highest_saddle": [1.4, 1.2, 1.1, 1.1]}, "doubts": ["Some of these results are doubtful; see the notes after them."], "notes_on_the_results": {"doubts": ["On the potential the singlet saddle's descent towards the reactants stops in a strained form, about 80 kJ/mol over them. The way between the two wasn't sought, so the barrier may be higher."]}, "run_times": ["search over shapes, conformers and spins, with the learned potential OrbMol-v2 (33 atoms): 311 s on 16 vCPUs (AMD EPYC).", "ωB97X-D3(BJ) relaxations and vibrations, and single points in four functionals, in PySCF (33 atoms): 7,561 s on 32 vCPUs (AMD EPYC).", "search over shapes, conformers and spins, with the learned potential OrbMol-v2, 3 runs (5 to 23 atoms): 13 to 234 s each on 4 vCPUs (AMD EPYC, Intel Xeon).", "ωB97X-D3(BJ) relaxations and vibrations, and single points in four functionals, in PySCF (5 atoms): 66 s on 4 vCPUs (AMD EPYC).", "ωB97X-D3(BJ) relaxations and vibrations, and single points in four functionals, in PySCF (23 atoms): 7,878 s on 16 vCPUs (AMD EPYC).", "ωB97X-D3(BJ) relaxations and vibrations, and single points in four functionals, in PySCF (15 atoms): 399 s on 8 vCPUs (AMD EPYC).", "search for a reaction's path, with the learned potential OrbMol-v2, 2 runs (38 atoms): 2,510 to 3,474 s each on 16 vCPUs (AMD EPYC).", "ωB97X-D3(BJ) saddle search and vibrations, and single points in four functionals, in PySCF (38 atoms): 24,779 s on 32 vCPUs (AMD EPYC).", "ωB97X-D3(BJ) relaxation of a complex, its vibrations, and single points in four functionals, in PySCF (38 atoms): 17,746 s on 32 vCPUs (AMD EPYC)."]}